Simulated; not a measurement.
{"series": "The size of Re on a site of Ga in crystals with a gap, at the charge 0", "what_changes": "the host", "about": "These values are gathered from the members' own records, and the series may have further members that aren't given here. A pair of members is compared in the methods that have both. The methods disagree on it if two put it in opposite orders, each by more than any stated margin, and it's otherwise too close to tell if one is within that margin. Signs are counted likewise. A percentage is null where the mean size is within the margin. Agreement between methods doesn't show that they're right.", "quantities": [{"quantity": "the relaxation volume, in Å³", "methods_and_checks": ["Plane-wave PAW DFT, from supercells' stresses, with each method on its own lattice. Against measurements, and as a share of their mean size, HSE06 missed the volumes of 12 dopants in Si, Ge, GaAs and diamond by 20% on average, the pressure shifts of 16 levels in Si, Ge, GaAs and InP by 19%, and the traceless dipoles of 6 defects in Si and diamond by 26%, with every clear sign right. Most of those levels' shifts are largely the band's own. No other host was checked, and so no oxide or nitride."], "members": [{"member": "In0.5Ga0.5As ordered in (001) planes", "HSE06": -2.2, "DD-r²SCAN": -1.5, "r²SCAN": -1.4}, {"member": "wurtzite GaN", "HSE06": 4.2, "DD-r²SCAN": 4.4, "HSEsol": 3.9}, {"member": "zinc-blende GaAs", "HSE06": -1.2, "DD-r²SCAN": -0.6, "r²SCAN": -0.6}, {"member": "zinc-blende GaP", "HSE06": -1.8, "DD-r²SCAN": -1.5, "r²SCAN": -1.5}], "agreement": {"margin": 0.7, "all methods": {"on_each_member's_sign": {"agree": 3, "disagree": 0, "too_close_to_tell": 1}, "on_each_pair's_order": {"agree": 4, "disagree": 0, "too_close_to_tell": 2}}, "DD-r²SCAN against HSE06": {"on_each_member's_sign": {"agree": 3, "disagree": 0, "too_close_to_tell": 1}, "on_each_pair's_order": {"agree": 4, "disagree": 0, "too_close_to_tell": 2}, "mean_difference": 0.45, "mean_absolute_difference_as_percent_of_the_mean_size": 19.1, "mean_absolute_difference_in_changes_between_members_as_percent_of_their_mean_size": 9.1}, "r²SCAN against HSE06": {"on_each_member's_sign": {"agree": 2, "disagree": 0, "too_close_to_tell": 1}, "on_each_pair's_order": {"agree": 1, "disagree": 0, "too_close_to_tell": 2}, "mean_difference": 0.567, "mean_absolute_difference_as_percent_of_the_mean_size": 32.7, "mean_absolute_difference_in_changes_between_members_as_percent_of_their_mean_size": null}}}]}